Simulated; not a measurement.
{"series": "The wires of IrAl (CsCl type) along [111]", "what_changes": "the diameter, and with it the cross-section's shape and any surplus element", "about": "These values are gathered from the members' own records, and the series may have further members that aren't given here. A pair of members is compared in the methods that have both. The methods disagree on it if two put it in opposite orders, each by more than any stated margin, and it's otherwise too close to tell if one is within that margin. Signs are counted likewise. A percentage is null where the mean size is within the margin. Agreement between methods doesn't show that they're right.", "quantities": [{"quantity": "the ballistic conductance per area along [111], in 1/(fΩ m²)", "methods_and_checks": [{"for": ["0.44 nm, of Al3Ir3", "2.00 nm, of Al61Ir61"], "about": "Plane-wave DFT in VASP, for perfect, free-standing cuts through the crystal, relaxed in r²SCAN in their shortest repeat, and scaled to each other method's lattice. Sizes are nominal. The ballistic conductance counts the open channels at 300 K, and isn't a resistivity. It hasn't been checked against measurements."}, {"for": ["0.57 nm, of Al5Ir5", "0.81 nm, of Al10Ir10", "0.96 nm, of Al14Ir14", "1.33 nm, of Al27Ir27", "1.56 nm, of Al37Ir37"], "about": "Plane-wave DFT in VASP, for perfect, free-standing cuts through the crystal, relaxed in r²SCAN in their shortest repeat, and scaled to each other method's lattice. PBEsol+SOC has spin–orbit coupling. Sizes are nominal. The ballistic conductance counts the open channels at 300 K, and isn't a resistivity. It hasn't been checked against measurements."}], "members": [{"member": "0.44 nm, of Al3Ir3", "note": "It has moments in r²SCAN, unlike the bulk in these runs. r²SCAN tends to overestimate a metal's moments, so they may be too large or spurious.", "r²SCAN": 1.01, "PBEsol": 1.3, "RPBE": 1.14}, {"member": "0.57 nm, of Al5Ir5", "note": "In r²SCAN, PBEsol and RPBE it has a gap, so only thermal carriers conduct, and their number is very unsure, as these functionals usually underestimate gaps. The work function is then counted from within that gap. In PBEsol+SOC the conductance changes by over half within 0.1 eV of the chemical potential, so a small error in the levels would move it much.", "r²SCAN": 0.196, "PBEsol": 0.266, "RPBE": 0.23, "PBEsol+SOC": 0.443}, {"member": "0.81 nm, of Al10Ir10", "note": "In r²SCAN the conductance changes by over half within 0.1 eV of the chemical potential, so a small error in the levels would move it much.", "r²SCAN": 0.414, "PBEsol": 0.545, "RPBE": 0.508, "PBEsol+SOC": 0.43}, {"member": "0.96 nm, of Al14Ir14", "note": "It has moments in r²SCAN, unlike the bulk in these runs. r²SCAN tends to overestimate a metal's moments, so they may be too large or spurious. The methods differ by over half on the largest moment, which is part of their spread. In r²SCAN two starts ended in different states of the spins, and this is the lowest that we found. In PBEsol and RPBE the conductance changes by over half within 0.1 eV of the chemical potential, so a small error in the levels would move it much.", "r²SCAN": 0.394, "PBEsol": 0.429, "RPBE": 0.407, "PBEsol+SOC": 0.305}, {"member": "1.33 nm, of Al27Ir27", "note": "It has moments in r²SCAN, unlike the bulk in these runs. r²SCAN tends to overestimate a metal's moments, so they may be too large or spurious. The methods differ by over half on the largest moment, which is part of their spread. Its moments gain only 25 meV, on few k-points, and weren't checked on denser ones, which removed some such gains in other wires.", "r²SCAN": 0.386, "PBEsol": 0.399, "RPBE": 0.383, "PBEsol+SOC": 0.289}, {"member": "1.56 nm, of Al37Ir37", "r²SCAN": 0.379, "PBEsol": 0.404, "RPBE": 0.392, "PBEsol+SOC": 0.249}, {"member": "2.00 nm, of Al61Ir61", "r²SCAN": 0.238, "PBEsol": 0.232, "RPBE": 0.225}], "agreement": {"margin": 0.009, "all methods": {"on_each_member's_sign": {"agree": 7, "disagree": 0}, "on_each_pair's_order": {"agree": 14, "disagree": 5, "too_close_to_tell": 2}}, "PBEsol against r²SCAN": {"on_each_member's_sign": {"agree": 7, "disagree": 0}, "on_each_pair's_order": {"agree": 18, "disagree": 1, "too_close_to_tell": 2}, "mean_difference": 0.0797, "mean_absolute_difference_as_percent_of_the_mean_size": 18.9, "mean_absolute_difference_in_changes_between_members_as_percent_of_their_mean_size": 41.6}, "RPBE against r²SCAN": {"on_each_member's_sign": {"agree": 7, "disagree": 0}, "on_each_pair's_order": {"agree": 18, "disagree": 0, "too_close_to_tell": 3}, "mean_difference": 0.0383, "mean_absolute_difference_as_percent_of_the_mean_size": 9.9, "mean_absolute_difference_in_changes_between_members_as_percent_of_their_mean_size": 22.9}, "PBEsol+SOC against r²SCAN": {"on_each_member's_sign": {"agree": 5, "disagree": 0}, "on_each_pair's_order": {"agree": 4, "disagree": 4, "too_close_to_tell": 2}, "mean_difference": -0.0106, "mean_absolute_difference_as_percent_of_the_mean_size": 32.7, "mean_absolute_difference_in_changes_between_members_as_percent_of_their_mean_size": 192.2}}}, {"quantity": "the excess energy over the bulk and any surplus element, for the nominal surface, in J/m²", "methods_and_checks": [{"for": ["0.44 nm, of Al3Ir3", "2.00 nm, of Al61Ir61"], "about": "Plane-wave DFT in VASP, for perfect, free-standing cuts through the crystal, relaxed in r²SCAN in their shortest repeat, and scaled to each other method's lattice. Sizes are nominal. The ballistic conductance counts the open channels at 300 K, and isn't a resistivity. It hasn't been checked against measurements."}, {"for": ["0.57 nm, of Al5Ir5", "0.81 nm, of Al10Ir10", "0.96 nm, of Al14Ir14", "1.33 nm, of Al27Ir27", "1.56 nm, of Al37Ir37"], "about": "Plane-wave DFT in VASP, for perfect, free-standing cuts through the crystal, relaxed in r²SCAN in their shortest repeat, and scaled to each other method's lattice. PBEsol+SOC has spin–orbit coupling. Sizes are nominal. The ballistic conductance counts the open channels at 300 K, and isn't a resistivity. It hasn't been checked against measurements."}], "members": [{"member": "0.44 nm, of Al3Ir3", "note": "It has moments in r²SCAN, unlike the bulk in these runs. r²SCAN tends to overestimate a metal's moments, so they may be too large or spurious.", "r²SCAN": 2.73, "PBEsol": 2.8, "RPBE": 2.24}, {"member": "0.57 nm, of Al5Ir5", "note": "In r²SCAN, PBEsol and RPBE it has a gap, so only thermal carriers conduct, and their number is very unsure, as these functionals usually underestimate gaps. The work function is then counted from within that gap. In PBEsol+SOC the conductance changes by over half within 0.1 eV of the chemical potential, so a small error in the levels would move it much.", "r²SCAN": 2.79, "PBEsol": 2.86, "RPBE": 2.29}, {"member": "0.81 nm, of Al10Ir10", "note": "In r²SCAN the conductance changes by over half within 0.1 eV of the chemical potential, so a small error in the levels would move it much.", "r²SCAN": 2.67, "PBEsol": 2.72, "RPBE": 2.2}, {"member": "0.96 nm, of Al14Ir14", "note": "It has moments in r²SCAN, unlike the bulk in these runs. r²SCAN tends to overestimate a metal's moments, so they may be too large or spurious. The methods differ by over half on the largest moment, which is part of their spread. In r²SCAN two starts ended in different states of the spins, and this is the lowest that we found. In PBEsol and RPBE the conductance changes by over half within 0.1 eV of the chemical potential, so a small error in the levels would move it much.", "r²SCAN": 2.61, "PBEsol": 2.66, "RPBE": 2.15}, {"member": "1.33 nm, of Al27Ir27", "note": "It has moments in r²SCAN, unlike the bulk in these runs. r²SCAN tends to overestimate a metal's moments, so they may be too large or spurious. The methods differ by over half on the largest moment, which is part of their spread. Its moments gain only 25 meV, on few k-points, and weren't checked on denser ones, which removed some such gains in other wires.", "r²SCAN": 2.49, "PBEsol": 2.54, "RPBE": 2.05}, {"member": "1.56 nm, of Al37Ir37", "r²SCAN": 2.42, "PBEsol": 2.47, "RPBE": 1.99}, {"member": "2.00 nm, of Al61Ir61", "r²SCAN": 2.31, "PBEsol": 2.36, "RPBE": 1.89}], "agreement": {"margin": 0.03, "all methods": {"on_each_member's_sign": {"agree": 7, "disagree": 0}, "on_each_pair's_order": {"agree": 21, "disagree": 0}}, "PBEsol against r²SCAN": {"on_each_member's_sign": {"agree": 7, "disagree": 0}, "on_each_pair's_order": {"agree": 21, "disagree": 0}, "mean_difference": 0.0557, "mean_absolute_difference_as_percent_of_the_mean_size": 2.2, "mean_absolute_difference_in_changes_between_members_as_percent_of_their_mean_size": 4.5}, "RPBE against r²SCAN": {"on_each_member's_sign": {"agree": 7, "disagree": 0}, "on_each_pair's_order": {"agree": 21, "disagree": 0}, "mean_difference": -0.459, "mean_absolute_difference_as_percent_of_the_mean_size": 17.8, "mean_absolute_difference_in_changes_between_members_as_percent_of_their_mean_size": 17.4}}}]}